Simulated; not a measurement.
{"formula": "K3TaTe3S", "space_group": "R3m", "property": "band gap", "method": {"name": "HSE06, without phonons or spin–orbit coupling, but for the values that name the coupling", "program": "dft", "known_error": "In our tests on 150 semiconductors to which it gave 1 to 4 eV, HSE06 missed the measured gap by 0.3 eV on average, and was up to about 1 eV too narrow in ionic ones."}, "notes": ["The change that spin–orbit coupling makes to the gap is from HSE06 made self-consistent with it.", "In our tests on 16 gaps under 4 eV, HSE06 with the coupling was 0.2 eV narrower than measured on average, and it can be 1 eV narrower in an ionic crystal.", "Coordinates of k are in the reciprocal axes of the conventional cell."], "values": {"band_gap_eV": 1.98, "gap_type": "direct", "valence_top_at": "zone-boundary point k = (0, 1, 0.5)", "conduction_bottom_at": "zone-boundary point k = (0, 1, 0.5)", "least_direct_gap_eV": 1.98, "band_gap_with_spin_orbit_eV": 1.88, "least_direct_gap_with_spin_orbit_eV": 1.88}, "structure": {"cell": {"a": 11.903, "c": 7.037}, "sites": [["K", "9b", 0.1499, 0.8501, 0], ["Ta", "3a", 0, 0, 0.6231], ["Te", "9b", 0.1216, 0.8784, 0.5058], ["S", "3a", 0, 0, 0.9401]], "relaxed_in": "r²SCAN+rVV10", "starting_structure": "a guess, made by putting other elements into another crystal's structure, and relaxing or resizing it with learned potentials"}, "ground_state": {"method": "r²SCAN+rVV10", "program": "dft", "energy_above_hull_meV_per_atom": 18, "band_gap_eV": 1.56, "band_gap_with_spin_orbit_eV": 1.47, "magnetic_order": "none"}, "run_times": {"this_property": ["HSE06 single point (8 atoms, 32 k-points): 21 s on 16 vCPUs (Intel Xeon).", "HSE06 single point with band energies (8 atoms, 3×3×3 k-mesh, bands at 1 k-point): 7 s on 16 vCPUs (AMD EPYC).", "HSE06+SOC single point with band energies (8 atoms, 3×3×3 k-mesh, bands at 1 k-point): 57 s on 16 vCPUs (AMD EPYC).", "Together these used 23 vCPU-minutes."]}}